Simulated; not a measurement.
{"formula": "Ga2SbS4", "space_group": "P4/nnc", "property": "elastic stiffness", "method": {"name": "r²SCAN, from the stresses under strains of about 1% with the atoms relaxed, at 0 K", "program": "dft", "known_error": "In our tests of r²SCAN on semiconductors and insulators without moments, the bulk modulus was typically 6% from the measured one (167 crystals), and the shear modulus 4%, mostly too high (57)."}, "notes": ["The constants are the independent ones, in Voigt's notation, with x along a and y in the plane of a and b.", "The first three moduli are a polycrystal's, as Hill's means of Reuss's and Voigt's bounds, and they give the sound speeds and the Debye temperature. The hydrostatic bulk modulus is a single crystal's, in the limit of zero pressure. The minimum conductivity is Cahill's estimate of what vibrations alone would carry in the same solid fully disordered, at high temperature, and isn't the crystal's.", "An elastically stable crystal can still have unstable vibrations.", "The values leave out spin–orbit coupling.", "The remaining notes are on the crystal's structure and ground state.", "The gap in r²SCAN is typically 20 to 30% too narrow, by our tests.", "With spin–orbit coupling a gap in r²SCAN is usually too narrow, so it needn't be nearer the real one than the gap without."], "structure": {"origin_choice": 2, "cell": {"a": 7.486, "c": 12.097}, "sites": [["Ga", "4c", 0.25, 0.75, 0.75], ["Ga", "4d", 0.25, 0.75, 0], ["Sb", "4e", 0.25, 0.25, 0.1241], ["S", "16k", 0.0847, 0.59, 0.6258]], "relaxed_in": "r²SCAN", "starting_structure": "a guess, made by putting other elements into another crystal's structure, and relaxing or resizing it with learned potentials"}, "values": {"bulk_modulus_GPa": 26.0, "shear_modulus_GPa": 21.7, "young_modulus_GPa": 50.9, "poisson_ratio": 0.17, "elastically_stable": true, "elastic_constants_GPa": {"C11": 57.4, "C12": -1.8, "C13": 8.1, "C33": 104, "C44": 17.7, "C66": 13.5}, "density_g_per_cm3": 3.82, "hydrostatic_bulk_modulus_GPa": 24.4, "bulk_modulus_bounds_GPa": [24.4, 27.5], "shear_modulus_bounds_GPa": [20.0, 23.4], "universal_anisotropy_index": 0.98, "bulk_over_shear_modulus": 1.2, "young_moduli_along_x_y_z_GPa": [56.7, 56.7, 101], "linear_compressibilities_along_x_y_z_per_TPa": [17.0, 17.0, 6.99], "longitudinal_sound_speed_km_per_s": 3.79, "transverse_sound_speed_km_per_s": 2.38, "mean_sound_speed_km_per_s": 2.62, "debye_temperature_K": 270, "minimum_lattice_thermal_conductivity_W_per_m_K": 0.57}, "ground_state": {"method": "r²SCAN", "program": "dft", "energy_above_hull_meV_per_atom": 0, "magnetic_order": "none"}, "run_times": {"this_property": ["r²SCAN relaxation in a fixed cell for the elastic constants, 5 runs (28 atoms, 36 k-points): from 10 s (1 step) to 53 s (7 steps) on 16 vCPUs (AMD EPYC), summing to 2.4 min."]}}